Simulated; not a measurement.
{"property": "segregation of a dopant, solute or vacancy to a planar fault", "host": "BAs", "host_structure": "zinc-blende", "fault": "coherent twin boundary on (1 1 1)", "guest": "Sc on a site of B, neutral", "series": ["Guests on sites of B at the coherent twin boundary on (1 1 1) in zinc-blende BAs"], "definition": "A segregation energy is that of the cell with the guest at a site, less that with it at the reference, 7.3 Å from the fault's middle. A negative one means that the fault binds the guest. The twin is a rotated one, which keeps the crystal's polarity. The record is for this charge alone, which needn't be the stable one.", "method": "r²SCAN in VASP 6.6.1, with plane waves and PAW, in a fixed periodic cell of 288 sites, in which the faults lie 17 Å apart and the guest 11.7 Å from its images. The learned potential PET-MAD, which knows no charge, relaxed 24 starts, with the guest or its neighbours pushed off each site. r²SCAN relaxed every atom, from each ideal site and from a form off it, and from six pushes of the guest or a neighbour, shaken and without symmetry. It took the PAW files As, B and Sc_sv, and our own optimiser moved the atoms. Any Bader charges are critic2's, on VASP's grid, and any moments are within the PAW spheres. The plane waves had a cutoff of 400 eV, with Gaussian smearing of 0.01 eV, and energies are taken to zero width. The k-mesh was 2×2×1, shifted off Γ. Each final structure was run with and without spin, unless it had closed shells and a gap of over 0.4 eV, and the lower state kept. HSE06 and PBEsol repeated the main sites as single points on r²SCAN's structures, at 400 and 400 eV. The structures were scaled by 0.998 for PBEsol, which brings the pure host to that functional's own volume. HSE06 began from r²SCAN's spin, at the one k-point (¼, ¼, ¼) and with a coarser grid for the orbitals, and its energies add r²SCAN's change from those to its own mesh and grid. There is no spin–orbit coupling, and no vibration or temperature. Neighbours are listed out to 2.53 Å, or to 1.22 times the nearest one's distance if that is more. The clean fault's and the perfect crystal's values are from smaller cells, with their own meshes and cutoffs.", "known_errors": "No segregation energy has been checked against a measurement. Wider or longer cells moved ten guests' energies by 0.003 eV (3%) on average, and at most by 0.019. A search with about three times the starts, and harder shakes, changed one of 32 cases drawn at random by over 0.01 eV: an interstitial H, by 0.08. None of those guests had a lone pair. Any checks and tests that are quoted were made in another program, our DFT code, on like cells. On 33 cases in semiconductors, the two programs' segregation energies differed on average by 0.005 eV (2%) in r²SCAN and 0.004 (2%) in HSE06, and at most by 0.04 of 1.5 eV.", "doubts": ["Some of these results are doubtful; see the notes after them."], "lowest_site_near_the_fault": {"height_ang": 1.74}, "sites": [{"height_ang": -1.05, "r2SCAN": {"without_the_guest": {"stacking": "hexagonal", "neighbours_ang": "3 As at 2.073, 1 As at 2.094"}, "neighbours_ang": "3 As at 2.398, 2 B at 2.692, 1 As at 2.901", "move_off_the_site_ang": 1.03, "bader_charge_e": 1.5, "gap_on_a_mesh_that_misses_the_band_edges_eV": 1.58}}, {"height_ang": 1.74, "r2SCAN": {"without_the_guest": {"stacking": "cubic", "neighbours_ang": "1 As at 2.069, 3 As at 2.074"}, "neighbours_ang": "3 As at 2.401, 1 As at 2.651, 1 As at 2.762, 3 B at 2.842", "move_off_the_site_ang": 0.81, "bader_charge_e": 1.5, "gap_on_a_mesh_that_misses_the_band_edges_eV": 1.59}}, {"height_ang": -3.81, "r2SCAN": {"without_the_guest": {"stacking": "cubic", "neighbours_ang": "4 As at 2.073"}, "neighbours_ang": "3 As at 2.390, 2 B at 2.662, 1 B at 2.683, 1 As at 2.908", "move_off_the_site_ang": 1.04, "bader_charge_e": 1.5, "gap_on_a_mesh_that_misses_the_band_edges_eV": 1.59}}, {"height_ang": 4.5, "r2SCAN": {"without_the_guest": {"stacking": "cubic", "neighbours_ang": "4 As at 2.072"}, "neighbours_ang": "2 As at 2.395, 1 As at 2.400, 1 B at 2.665, 2 B at 2.675, 1 As at 2.907", "move_off_the_site_ang": 1.03, "bader_charge_e": 1.5, "gap_on_a_mesh_that_misses_the_band_edges_eV": 1.58}}, {"height_ang": -6.57, "r2SCAN": {"without_the_guest": {"stacking": "cubic", "neighbours_ang": "4 As at 2.073"}, "neighbours_ang": "3 As at 2.396, 2 B at 2.670, 1 B at 2.673, 1 As at 2.907", "move_off_the_site_ang": 1.03, "bader_charge_e": 1.5, "gap_on_a_mesh_that_misses_the_band_edges_eV": 1.61}}, {"height_ang": 7.27, "role": "the reference", "stands_at_eV": 0.0, "r2SCAN": {"without_the_guest": {"stacking": "cubic", "neighbours_ang": "4 As at 2.073"}, "neighbours_ang": "3 As at 2.397, 1 B at 2.664, 2 B at 2.672, 1 As at 2.908", "move_off_the_site_ang": 1.03, "bader_charge_e": 1.5, "gap_on_a_mesh_that_misses_the_band_edges_eV": 1.59}}], "change_in_the_fault's_energy_for_each_percent_of_those_sites_mJ_per_m2": {"about": "It's an estimate for dilute guests spread at random, with no segregation. One part sums the energies on the 4 atomic planes of B nearest the fault, and is uncertain by about 0.3, from the reference alone. The other is from the fault's own stress, as each per cent changes the lattice by +0.228%, taken as alike along all axes.", "r2SCAN": 3.1, "its_parts": {"from_the_lattice": 2.6}}, "relaxation_volume_at_the_reference_from_the_cell's_pressure_r2SCAN_ang3": 18.8, "clean_fault_r2SCAN": {"energy_mJ_per_m2": 15.7, "expansion_along_the_normal_ang": 0.021, "volume_for_each_site_ang3": 13.73}, "perfect_crystal_r2SCAN": {"space_group": "F-43m (216)", "unstrained_cell_to_which_the_indices_refer": {"a_ang": 4.787, "b_ang": 4.787, "c_ang": 4.787, "alpha": 90.0, "beta": 90.0, "gamma": 90.0}, "bulk_modulus_at_fixed_shape_and_sites_GPa": 142, "unstrained_gap_on_its_own_denser_mesh_eV": 1.4}, "structures_r2SCAN": {"about": "The atoms are those nearest the guest, in Å from it, with z along the fault's normal.", "cell_ang": [[10.154, -5.862, 0.0], [0.0, 11.725, 0.0], [0.0, 0.0, 33.204]], "at_a_height_of_-1.05_ang": ["Sc 0.000 0.000 0.000", "As -0.984 0.567 2.111", "As 1.095 1.707 -1.281", "As -0.932 -1.802 -1.280", "B 2.608 0.513 -0.430", "B 0.859 -2.516 -0.430", "As -2.353 1.358 -1.016", "B 0.842 1.484 2.479", "B -0.865 -1.473 2.479", "As 2.537 0.494 1.708", "As 0.840 -2.445 1.708", "As 2.564 -1.481 -1.113", "B 0.927 3.519 -0.397", "B -2.584 -2.564 -0.397", "B 0.941 1.487 -3.284", "B -0.818 -1.560 -3.283", "B 2.547 -1.472 2.397"], "at_the_reference": ["Sc 0.000 0.000 0.000", "As 1.084 1.730 -1.255", "As -0.954 -1.804 -1.255", "As -0.983 0.569 2.113", "B 0.808 -0.465 2.496", "B 2.587 0.537 -0.400", "B 0.830 -2.508 -0.400", "As -2.370 1.369 -0.983", "As 0.805 -2.438 1.722", "As 2.515 0.523 1.722", "As 2.540 -1.465 -1.079", "B -2.610 -2.546 -0.362", "B 0.901 3.535 -0.362", "B -2.635 -0.514 2.526", "B -0.871 2.541 2.526", "B -0.840 -1.545 -3.254", "B 0.918 1.501 -3.255"]}, "notes_on_the_results": {"doubts": ["The lowest form found isn't the same at every site, so a lower one may have been missed at some."]}, "run_times": ["r²SCAN relaxation of the perfect crystal, in VASP (2 atoms): 78 s on 16 vCPUs (AMD EPYC).", "r²SCAN relaxation of a fault, with single points of it and of the perfect crystal, in VASP (24 atoms): 210 s on 32 vCPUs (AMD EPYC).", "a search of a guest's sites and forms on the learned potential PET-MAD (288 atoms): 179 s on 16 vCPUs (Intel Xeon).", "r²SCAN runs of the wide cell without a guest, in VASP, 2 runs (288 atoms): 997 to 4,587 s each on 32 vCPUs (AMD EPYC, Intel Xeon).", "r²SCAN relaxation and single point of a guest at one site, in VASP, 48 runs (288 atoms): 2,269 to 11,300 s each on 32 vCPUs (AMD EPYC, Intel Xeon).", "HSE06 single points on r²SCAN's structures, in VASP, 3 runs (288 atoms): 4,536 to 6,886 s each on 32 vCPUs (AMD EPYC).", "PBEsol search for the perfect crystal's volume, in VASP (2 atoms): 12 s on 16 vCPUs (AMD EPYC).", "PBEsol single points on r²SCAN's structures, in VASP, 3 runs (288 atoms): 323 to 800 s each on 32 vCPUs (AMD EPYC)."]}